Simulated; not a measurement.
{"formula": "SbS", "space_group": "P-3m1", "property": "pair of antisites", "of": {"defect": "S and Sb on each other's sites", "charge": 0}, "method": {"name": "r²SCAN+rVV10 supercell, relaxed in a fixed cell", "program": "dft", "known_error": "It wasn't checked against measurement; in our tests larger cells changed it by up to 0.52 eV, and may change it by more where the two atoms aren't neighbours or leave their sites."}, "notes": ["An element's sites are numbered in the order in which the structure lists them.", "The values leave out spin–orbit coupling."], "caution": "The crystal's structure or ground state is in some doubt; see the notes after the results.", "values": {"energy_to_exchange_two_nearby_atoms_eV": null}, "structure": {"cell": {"a": 3.955, "c": 22.839}, "sites": [["Sb", "2c", 0, 0, 0.1216], ["Sb", "2d", "1/3", "2/3", 0.2769], ["Sb", "2d", "1/3", "2/3", 0.5365], ["S", "2c", 0, 0, 0.3389], ["S", "2d", "1/3", "2/3", 0.0609], ["S", "2d", "1/3", "2/3", 0.8001]], "relaxed_in": "r²SCAN+rVV10", "starting_structure": "a guess, made by putting other elements into another crystal's structure, and relaxing or resizing it with learned potentials"}, "ground_state": {"method": "r²SCAN+rVV10", "program": "dft", "energy_above_hull_meV_per_atom": 79, "magnetic_order": "none"}, "notes_on_the_results": {"notes": ["Its energy isn't settled. The crystal itself has a lower form, into which the defect lets it relax. With both atoms back on their own sites, the supercell of 84 atoms relaxes to 3 meV per atom under the crystal, or 0.24 eV in all. There S has moved furthest, by 0.33 Å, and to within 0.1 Å the space group is P1. In a metal, so small a gain may come from the sampling of k-points. A pair that lies 1.79 eV above the cheapest fails a check. The crystal itself has a lower form, into which the defect lets it relax. With both atoms back on their own sites, the supercell of 84 atoms relaxes to 3 meV per atom under the crystal, or 0.24 eV in all. There Sb has moved furthest, by 0.26 Å, and to within 0.1 Å the space group is P1. In a metal, so small a gain may come from the sampling of k-points. In a supercell of 84 atoms that repeats every 10.5 Å, the calculation gave −0.35 eV for the exchange of S1–Sb3 (3.65 Å). The swap is set against the supercell relaxed without it, which lies 0.24 eV under the undistorted crystal. A lone swap's energy in this crystal may be very different, so nothing here counts as a value. A learned potential (PET-OMat) gave DFT its first guess.", "The remaining notes are on the crystal's structure and ground state.", "The crystal's relaxation moved far from the starting structure.", "Another structure of this formula, one built by analogy with a form of AsS, in space group C2/c, made of separate Sb₄S₄ molecules, lies 52 meV per atom below the crystal.", "The ground state's bands, in r²SCAN+rVV10, touch or overlap only slightly, and that functional can close a real gap."]}, "run_times": {"this_property": ["The learned potential PET-OMat, relaxations of a supercell with an antisite pair, 2 runs (84 atoms): 69 s (1 defect position) and 77 s (8 defect positions) on 16 vCPUs (AMD EPYC).", "r²SCAN+rVV10 relaxation in a fixed cell, 7 runs (84 atoms, 12 k-points): from 4.2 min (8 steps) to 12 min (15 steps) on 16 vCPUs (Intel Xeon), summing to 53 min.", "r²SCAN+rVV10 single point, 5 runs: from 43 s (12 atoms, 672 k-points) to 9.1 min (84 atoms, 96 k-points) on 16 vCPUs, summing to 26 min.", "r²SCAN+rVV10 single point (12 atoms, 84 k-points): 24 s on 4 vCPUs (Intel Xeon).", "Together these used 22 vCPU-hours.", "Its runs, timed or not, include those on the perfect crystal."]}}